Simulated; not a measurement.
{"property": "nucleation of a metal on a surface: a small cluster, flat against heaped", "metal": "Ti", "atoms": 4, "substrate": "α-cristobalite SiO₂(101) with 4.9 single silanols per nm²", "series": ["Ti clusters on α-cristobalite SiO₂(101) with 4.9 single silanols per nm², by the number of atoms", "Clusters of 4 atoms on α-cristobalite SiO₂(101) with 4.9 single silanols per nm², by the metal", "Clusters of 4 Ti atoms, by the substrate"], "slab": "The slab was cut from the bulk crystal, with two sheets of tetrahedra. Its lowest layers are held at the bulk's places, and their cut bonds are capped with H. Its top was annealed with the learned potential PET-MAD-S 1.6, and r²SCAN+rVV10 then chose among several forms. Its cell has 112 atoms.", "method": "Plane-wave PAW DFT, with a dipole correction, a 2×2 k-mesh and 0.03 eV of Gaussian smearing, from which the energies are extrapolated to none. r²SCAN+rVV10 (cutoff 570 eV) chose the structures. PBEsol (510 eV) and rev-vdW-DF2 (510 eV) relaxed those again wherever they give a value, with no wider search. All are on r²SCAN+rVV10's lattice. HSE06+D3(BJ) (510 eV) gives single points on r²SCAN+rVV10's structures. In the DFT code each final energy had a search for lower electronic states with collinear spins, which doesn't try every magnetic order. There is no spin–orbit, zero-point or thermal term, and no vibrations were calculated. The free atom is in each method's lowest state, which needn't be the real atom's.", "search": "The learned potentials PET-MAD-S v1.6.0 and PET-OMat-S v1.0.0 (with D3) and a third one relaxed 582 random, grown and altered starts, some of them as deep as the lone adatom, and any that split or came within 4.3 Å of its periodic image was dropped. r²SCAN+rVV10 at 450 eV on a 1×1 k-mesh shifted off Γ began to relax 48 of their low structures, and went on with 13, of which 5 had the full settings. A potential also chose some of the relaxations' steps, but every structure here ends on DFT's own forces (at most 0.06 eV/Å, or 0.08 in the other relaxed methods).", "definitions": "A cluster is heaped if an atom sits on top of others, or stands over 1.2 Å above one and clearly further from the slab, so an upright one counts. Any other is called flat, and can be tilted, puckered or even three-dimensional. Either may be a saddle. One under which a bond of the slab has parted counts apart, as reacted. Reactions, alloying and defects weren't searched for. But for their difference, the energies are of the lower of flat and heaped, and a positive binding is a gain.", "known_errors": "This method missed our own marks against measurements. In r²SCAN+rVV10, dimers' binding on metals had a median error of 47% (0.09 eV; always guessing the measured median gives 34%), too strong in 6 of 14, with the right sign in 10 of 11 changes over 0.1 eV. Lone atoms' binding, nearly all on metals, had a median error of 26% (0.53 eV; always guessing the measured median gives 15%), too strong in 21 of 26, with the right sign in 48 of 62 changes over 0.1 eV. Whether the flat cluster of six is the lower gave the observed wetting in 50 of 59 pairs, and wrongly said 'wets' in 9 and 'does not wet' in 0, while guessing that metals alone are wetted gets 50. No nitride, silica or passivated face was among these. A search of twice the effort from another seed, on 25 random pairs of this sort, ended over 0.1 eV lower for 8 of 129 structures and as much higher for 1 (by at most 1.2 eV, or 11% of that one's binding against free atoms). It found 6 forms that the first hadn't, and missed 3. With a denser mesh (and a metal one layer thicker) or a wider sheet, the binding per atom of 12 clusters of four against free atoms moved by at most 0.09 eV (2%). Heaped less flat moved by at most 0.11 eV (10% of its mean size), but for one case whose new search missed the lowest heap, by 2.0 eV.", "doubts": ["Some of these results are doubtful; see the notes after them."], "note": "Its flat form's atoms differ in height by 1.1 Å, so that form isn't a level layer.", "energies_eV": {"heaped less flat, for the whole cluster (positive if flat is lower)": {"r²SCAN+rVV10": -0.4, "PBEsol": -0.61, "rev-vdW-DF2": -0.53, "HSE06+D3(BJ)": -0.23}, "binding per atom, against lone adatoms": {"r²SCAN+rVV10": 1.63, "PBEsol": 2.14, "rev-vdW-DF2": 1.9, "HSE06+D3(BJ)": 1.23}, "binding of the last atom, against a lone adatom": {"r²SCAN+rVV10": 2.51, "PBEsol": 3.11, "rev-vdW-DF2": 2.76}, "energy per atom over the bulk metal": {"r²SCAN+rVV10": 2.29, "PBEsol": 2.34, "rev-vdW-DF2": 2.25}, "binding per atom, against free atoms": {"r²SCAN+rVV10": 2.58, "PBEsol": 3.48, "rev-vdW-DF2": 3.13, "HSE06+D3(BJ)": 2.23}, "binding against two clusters, of 2 and 2 atoms": {"r²SCAN+rVV10": 1.2, "PBEsol": 1.02, "rev-vdW-DF2": 1.18, "HSE06+D3(BJ)": 0.46}}, "agreement_on_the_sign": {"heaped less flat, for the whole cluster (positive if flat is lower)": "all 4 methods agree", "binding per atom, against lone adatoms": "all 4 methods agree"}, "reacted_over_the_lowest_intact_in_r²SCAN+rVV10_eV": -8.55, "structures_in_r²SCAN+rVV10": {"surface_cell_ang": [[12.86, 0.0], [-2.05, 12.69]], "flat": {"shape": "three-dimensional", "raised_atoms": 0, "distances_between_neighbours_ang": [2.42, 2.45, 2.5, 2.57, 2.78], "each_atom's_nearest_in_the_slab_ang": ["O 2.21", "O 2.33, O 2.39", "O 2.05", "O 2.06"], "heights_over_the_clean_slab's_highest_atom_but_H_ang": [1.18, 0.33, 0.65, 1.43], "largest_move_of_a_slab_atom_but_H_ang": 1.03, "bader_charge_e": 1.6, "atoms'_Hirshfeld_moments_muB": [1.8, 0.5, 0.6, 1.2], "moment_of_the_cell_muB": 4.0, "highest_filled_and_lowest_empty_level_on_the_mesh_from_the_vacuum_eV": [-3.37, -2.66], "binding_within_the_cluster_lifted_off_and_frozen_eV": 6.09, "binding_of_that_frozen_cluster_to_the_slab_eV": 3.83, "distance_to_its_periodic_image_ang": 9.7, "atoms_from_its_middle_ang": ["Ti 0.59 1.81 0.28", "Ti -1.27 0.48 -0.57", "Ti 1.30 -0.53 -0.25", "Ti -0.62 -1.76 0.53"], "nearest_slab_atoms_ang": ["O 1.31 -0.76 -2.29", "O -1.43 -2.88 -0.99", "O 1.46 3.32 -1.08", "O -1.35 -0.67 -2.59", "O -3.63 0.83 -0.81", "Si -0.18 -1.76 -1.90", "H -1.21 -3.82 -1.11", "H 2.32 3.64 -0.74", "O -2.45 2.45 -2.26", "H -4.12 0.02 -0.64", "H -3.22 -2.54 -0.83", "Si -3.76 1.51 -2.32", "H 4.29 0.61 -0.77", "Si 2.20 0.08 -3.33", "Si 1.48 2.97 -2.71"]}, "heaped": {"shape": "three-dimensional", "raised_atoms": 2, "distances_between_neighbours_ang": [2.31, 2.51, 2.53, 2.59, 2.6, 2.63], "each_atom's_nearest_in_the_slab_ang": ["O 2.01", "O 2.13, O 2.23, H 2.31, O 2.32, H 2.38", "H 3.08, Si 3.17, O 3.23, O 3.53, O 3.54", "H 3.01"], "heights_over_the_clean_slab's_highest_atom_but_H_ang": [1.45, 0.23, 1.54, 2.84], "largest_move_of_a_slab_atom_but_H_ang": 1.62, "bader_charge_e": 1.54, "atoms'_Hirshfeld_moments_muB": [0.9, 0.4, 1.3, 1.4], "moment_of_the_cell_muB": 4.0, "highest_filled_and_lowest_empty_level_on_the_mesh_from_the_vacuum_eV": [-3.15, -2.32], "binding_within_the_cluster_lifted_off_and_frozen_eV": 6.93, "binding_of_that_frozen_cluster_to_the_slab_eV": 3.39, "distance_to_its_periodic_image_ang": 10.4, "atoms_from_its_middle_ang": ["Ti 0.83 -1.33 -0.06", "Ti -0.98 -0.05 -1.28", "Ti 0.90 1.18 0.03", "Ti -0.75 0.20 1.32"], "nearest_slab_atoms_ang": ["O 2.29 -1.75 -1.37", "O -0.19 0.32 -3.23", "O -2.51 -1.57 -1.84", "H -1.97 1.98 -0.78", "O -2.51 1.67 -1.57", "H -2.14 -2.11 -1.11", "Si 1.19 -0.71 -2.51", "H 3.23 -1.55 -1.45", "Si -1.29 0.25 -4.40", "O 2.38 0.46 -2.76"]}, "reacted": {"shape": "planar", "distances_between_neighbours_ang": [2.34, 2.62, 2.85, 2.86], "each_atom's_nearest_in_the_slab_ang": ["H 1.83, H 1.91, H 1.94, O 1.97, O 2.03", "H 1.85, H 1.90, O 2.04", "H 1.88, H 1.90, O 2.05, O 2.14", "H 1.83, O 1.89, O 2.02"], "heights_over_the_clean_slab's_highest_atom_but_H_ang": [0.8, 0.57, 0.58, 0.62], "slab_bonds_parted": {"H–O": 4}, "largest_move_of_a_slab_atom_but_H_ang": 0.57, "bader_charge_e": 5.39, "atoms'_Hirshfeld_moments_muB": [-0.5, 0.4, -1.4, 1.7], "moment_of_the_cell_muB": 0.0, "highest_filled_and_lowest_empty_level_on_the_mesh_from_the_vacuum_eV": [-4.01, -3.18], "distance_to_its_periodic_image_ang": 8.6, "atoms_from_its_middle_ang": ["Ti 2.24 -1.10 0.16", "Ti 0.05 -1.88 -0.07", "Ti 0.06 0.74 -0.06", "Ti -2.36 2.24 -0.02"], "nearest_slab_atoms_ang": ["H -1.04 1.71 1.13", "H 3.76 -1.89 0.81", "H 1.30 -2.39 1.20", "H 0.66 -0.57 1.16", "O -1.98 4.03 -0.51", "O 1.66 -2.39 -1.21", "O -1.88 0.50 -0.93", "O 2.06 0.81 -0.52", "O -1.07 -1.67 -2.24", "O 0.73 2.19 -2.28", "H 4.85 -2.30 0.04", "Si 2.17 1.47 -1.99", "Si -1.86 -0.21 -2.37", "Si -1.65 4.64 -1.94", "O -5.17 3.52 -0.91", "O 4.41 -0.95 -2.32", "Si 1.84 -3.27 -2.56", "O -1.44 3.43 -3.04", "Si -1.15 -3.16 -2.95"]}}, "states_in_HSE06+D3(BJ)": {"flat": {"moment_of_the_cell_muB": 0.0, "highest_filled_and_lowest_empty_level_on_the_mesh_from_the_vacuum_eV": [-3.33, -2.29]}, "heaped": {"moment_of_the_cell_muB": 4.0, "highest_filled_and_lowest_empty_level_on_the_mesh_from_the_vacuum_eV": [-3.55, -1.92]}, "clean slab": {"band_edges_from_the_vacuum_on_a_2x2_mesh_through_Gamma_eV": [-9.17, -1.4]}, "D3's_part_of_heaped_less_flat_which_can_jump_with_coordination_eV": 0.26}, "lone_adatom": {"binding_against_the_free_atom_eV": {"r²SCAN+rVV10": 0.95, "PBEsol": 1.34, "rev-vdW-DF2": 1.23, "HSE06+D3(BJ)": 1.0}, "in_r²SCAN+rVV10": {"each_atom's_nearest_in_the_slab_ang": ["O 2.12, O 2.16"], "heights_over_the_clean_slab's_highest_atom_but_H_ang": [0.7], "largest_move_of_a_slab_atom_but_H_ang": 0.46, "bader_charge_e": 0.42, "atoms'_Hirshfeld_moments_muB": [1.9], "moment_of_the_cell_muB": 2.0, "highest_filled_and_lowest_empty_level_on_the_mesh_from_the_vacuum_eV": [-3.08, -2.03]}}, "free_atom's_unpaired_electrons": {"r²SCAN+rVV10": 4.0, "PBEsol": 4.0, "rev-vdW-DF2": 3.5, "HSE06+D3(BJ)": 2.0}, "bulk_metal_cohesive_energy_eV": {"r²SCAN+rVV10": 4.88, "PBEsol": 5.82, "rev-vdW-DF2": 5.38}, "clean_slab_in_r²SCAN+rVV10": {"band_edges_from_the_vacuum_on_a_2x2_mesh_through_Gamma_eV": [-8.31, -1.59]}, "other_runs": "Those of the lone adatom, the clean slab and the other references are in this pair's record of two atoms, and each smaller cluster's in its own.", "notes_on_the_results": {"doubts": ["Under the heaped cluster of 3, a slab atom over 4.5 Å away moved by 1.0 Å, so its energy may include a change of the surface itself.", "Under the flat cluster, a slab atom over 4.5 Å away moved by 1.7 Å, so its energy may include a change of the surface itself.", "Under the heaped cluster, a slab atom over 4.5 Å away moved by 1.0 Å, so its energy may include a change of the surface itself.", "With 2, 3 and 4 Ti a reacted structure lies lower in r²SCAN+rVV10, so the intact ones that the energies use are only metastable."]}, "run_times": ["relaxations with a learned potential, and not DFT, 5 runs (116 atoms): 1 to 39 s each on one shared H100.", "search for a cluster's structures on the learned potential PET-MAD-S v1.6.0 (116 atoms): 1,248 s on 8 vCPUs (AMD EPYC).", "search for a cluster's structures on the learned potential PET-OMat-S v1.0.0 (116 atoms): 1,251 s on 8 vCPUs (AMD EPYC).", "r²SCAN+rVV10 points of a first look at a cluster, in the DFT code, 13 runs (116 atoms): 168 to 917 s each on 8 vCPUs (AMD EPYC, AMD EPYC 9755, Intel Xeon).", "r²SCAN+rVV10 points of a first look at a cluster (first steps chosen on PET-MAD-S v1.6.0, corrected to them), in the DFT code, 8 runs (116 atoms): 172 to 868 s each on 8 vCPUs (AMD EPYC, Intel Xeon).", "r²SCAN+rVV10 points of a first look at a cluster (first steps chosen on PET-OMat-S v1.0.0, corrected to them), in the DFT code, 9 runs (116 atoms): 200 to 530 s each on 8 vCPUs (AMD EPYC, Intel Xeon).", "r²SCAN+rVV10 points that relax a cluster, in the DFT code, 6 runs (116 atoms): 398 to 1,745 s each on 8 vCPUs (AMD EPYC, Intel Xeon).", "r²SCAN+rVV10 points that relax a cluster (first steps chosen on PET-MAD-S v1.6.0, corrected to them), in the DFT code, 3 runs (116 atoms): 248 to 290 s each on 8 vCPUs (AMD EPYC, Intel Xeon).", "r²SCAN+rVV10 points that relax a cluster (first steps chosen on PET-OMat-S v1.0.0, corrected to them), in the DFT code, 2 runs (116 atoms): 360 to 429 s each on 8 vCPUs (AMD EPYC, Intel Xeon).", "r²SCAN+rVV10 points that relax a cluster, with the search for lower states, in the DFT code, 3 runs (116 atoms): 650 to 2,754 s each on 16 vCPUs (AMD EPYC, AMD EPYC 9755, Intel Xeon).", "r²SCAN+rVV10 points that relax a cluster, with the search for lower states (first steps chosen on PET-OMat-S v1.0.0, corrected to them), in the DFT code, 2 runs (116 atoms): 1,058 to 1,871 s each on 16 vCPUs (AMD EPYC).", "search for a cluster's structures at the lone adatom's depth, on the learned potential PET-MAD-S v1.6.0, 3 runs (116 atoms): 337 to 471 s each on 16 vCPUs (AMD EPYC).", "search for a cluster's structures at the lone adatom's depth, on the learned potential PET-OMat-S v1.0.0, 3 runs (116 atoms): 319 to 323 s each on 16 vCPUs (AMD EPYC).", "r²SCAN+rVV10 points of a first look at a cluster (first steps chosen on PET-MAD-S v1.6.0, corrected to them), in the DFT code, 9 runs (116 atoms): 22 to 68 s each on one H100.", "r²SCAN+rVV10 points of a first look at a cluster (first steps chosen on PET-OMat-S v1.0.0, corrected to them), in the DFT code, 7 runs (116 atoms): 20 to 40 s each on one H100.", "PBEsol points that relax a cluster, with the search for lower states, in the DFT code, 2 runs (116 atoms): 721 to 1,081 s each on 16 vCPUs (AMD EPYC, Intel Xeon).", "rev-vdW-DF2 points that relax a cluster, with the search for lower states, in the DFT code, 2 runs (116 atoms): 882 to 1,485 s each on 16 vCPUs (AMD EPYC, AMD EPYC 9755).", "HSE06+D3(BJ) single point of a cluster on its slab, with the search for lower states, in the DFT code, 2 runs (116 atoms): 6,386 to 11,096 s each on 32 vCPUs (AMD EPYC 9755, Intel Xeon).", "r²SCAN+rVV10 single points of a cluster lifted off its slab, with the search for lower states, in the DFT code, 2 runs (4 atoms): 656 to 708 s each on 8 vCPUs (AMD EPYC, AMD EPYC 9755)."]}